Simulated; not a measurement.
{"material": "P-3m1 La₂O₂S(0001) on Fdd2 TiP₂S₆(110)", "family": "junctions of semiconductors and insulators", "design": {"substrate": "TiP2S6", "film": "La2O2S", "fit": 1}, "method": "One abrupt interface between two stoichiometric slabs in vacuum, at 0 K, with the film strained to the substrate. Indices are on the axes of each space group's standard setting. Each crystal was relaxed beforehand in r²SCAN+rVV10 in VASP. The learned potential PET-MAD ranked its faces and endings, and with D3 chose the arrangement, and but for magnetic metals and some other magnets set the film's thinning and inner displacements and each slab's far face, which DFT holds as they are. r²SCAN+rVV10 in our DFT code (PAW, 480 eV, dipole correction) relaxed up to 6 Å on each side of the interface, and the same atoms of each slab alone, for up to three pairs of endings. The values are those of the pair with the highest work of separation less the cost of its two cuts, which is the potential's less what the bare slabs gain in DFT. Band edges are those of the unstrained bulk crystals in HSE06, plus any spin–orbit shift from r²SCAN in VASP, lined up by the atoms' potentials in each slab's middle, and followed to the interface along any field there.", "check_against_measurements": {"summary": "The valence offsets were compared with published measurements on 103 pairs, whatever face was measured, and the conduction offsets on 40, many of them derived from measured gaps. They were 0.91 and 0.93 eV off (root mean square). Half of the valence offsets were within 0.38 eV, but 19 missed by over 1 eV, and the worst by 3.9 eV. Sorted afterwards, those with a face that is said to be made neutral by a partly filled plane, or with a warning of a field, did no better than predicting no change, and those with a gap of over 6 eV were about 1.2 eV off. The work and the dipole are unchecked. About a fifth of the library was added after this comparison: most of its magnets, ordered alloys and semimetals, every crystal of over 24 atoms, and those with Pr, Nd or a noble gas.", "properties": {"valence offset": {"bar": "missed, with a mean error in a change of 0.92 eV, against a bar of 0.35 and 1.76 for predicting no change", "least_change_taken_as_resolved": "0.95 eV"}, "conduction offset": {"bar": "missed, with a mean error in a change of 0.70 eV, against a bar of 0.35 and 1.42 for predicting no change", "least_change_taken_as_resolved": "0.95 eV"}}}, "known_limit": "Our DFT code often warns that a k-mesh, which is shifted off Γ, lacks the crystal's symmetry. For 107 bulk crystals with that warning, the HSE06 gaps were within 0.1 eV of VASP's. Its effect on the slabs is untested.", "warnings": ["Nothing tests how far the two crystals would react in time, or whether this interface could be grown. Other faces, endings or oxygen contents can give very different values."], "caution": "Some of these results are doubtful; see the notes after them.", "substrate": {"formula": "TiP2S6", "space_group": "Fdd2", "lattice_lengths_A": [7.633, 11.07, 21.064], "face": "(110)", "cells_in_the_ending": 1, "outer_planes_before_relaxing": "S₂, S₄ at 0.4 Å, P at 0.8 Å, P at 1.6 Å (the cut goes through a plane of PS₆, and leaves it partly filled, with S₂)", "on_the_relaxed_bare_face": "each element's outermost atom lies at a depth of 0.0 Å for S, 0.6 Å for P and 1.7 Å for Ti", "hse06_gap_eV": 2.33, "r2scan_rvv10_gap_without_spin_orbit_coupling_eV": 1.57, "spin_orbit_coupling_included": false, "bare_ionisation_energy_eV": 7.2, "bare_electron_affinity_eV": 4.87}, "film": {"formula": "La2O2S", "space_group": "P-3m1", "lattice_lengths_A": [4.042, 4.042, 6.931], "face": "(0001)", "cells_in_the_ending": 1, "outer_planes_before_relaxing": "O, La at 0.6 Å, S at 2.6 Å", "on_the_relaxed_bare_face": "each element's outermost atom lies at a depth of 0.0 Å for O, 0.6 Å for La and 2.5 Å for S", "note": "The lattice lengths are the unstrained crystal's, and the bare levels the strained film's.", "hse06_gap_eV": 4.08, "r2scan_rvv10_gap_without_spin_orbit_coupling_eV": 3.34, "spin_orbit_coupling_included": true, "bare_ionisation_energy_eV": 5.59, "bare_electron_affinity_eV": 1.5}, "fit": "10 cells of La₂O₂S(0001) on 1 of TiP₂S₆(110), with [1-100] along [1-10], in 141.6 Å² and 258 atoms; the film is strained by +4.2% and −4.0% in the plane and +0.1% along its normal", "values": {"valence_offset_eV": 0.6, "conduction_offset_eV": 2.36, "work_of_separation_J_per_m2": 0.44, "shortest_distance_across_A": 1.77, "interface_dipole_eV": -1.01, "alignment": "staggered (type II), with the lower conduction edge in TiP₂S₆ and the higher valence edge in La₂O₂S"}, "standard_errors": {}, "definitions": {"valence_offset_eV": "The film's valence edge less the substrate's.", "conduction_offset_eV": "The film's conduction edge less the substrate's.", "work_of_separation_J_per_m2": "The energy to part the interface into two relaxed slabs, with the film still strained.", "shortest_distance_across_A": "The shortest distance between an atom of the substrate and one of the film.", "interface_dipole_eV": "How far joining raises the film's levels against the substrate's, from where a common vacuum level puts them."}, "search": ["the learned potential PET-MAD, with D3's dispersion, relaxed 32 placings, and has a work of separation of 0.48 J/m² for this one", "TiP₂S₆ ends, before relaxing and in one cell of its face, in S₂, S₄ at 0.4 Å, P at 0.8 Å, P at 1.6 Å (the cut goes through a plane of PS₆, and leaves it partly filled, with S₂)", "La₂O₂S ends, before relaxing and in one cell of its face, in O, La at 0.6 Å, S at 2.6 Å"], "other_endings": [], "bonding": "shortest distance across 1.77 Å (O–Ti, the film's atom first); contacts within 1.17 times their covalent radii and 0.7 Å of both atoms' shortest: O–Ti 0.7 per nm² at 1.77 Å, La–S 7.1 per nm² at 3.23–3.50 Å", "structure": {"cell_A": [[6.723, 0.0, 0.0], [0.0, 21.064, 0.0], [0.0, 0.0, 53.76]], "symbols": "S S S S S S P P Ti Ti P P S S S S S S S S S S S S P P Ti Ti P P S S S S S S S S S S S S P P Ti Ti P P S S S S S S S S S S S S P P Ti Ti P P S S S S S S S S S S S S P P Ti Ti P P S S S S S S S S S S S S P P Ti Ti P P S S S S S S O La S La O O La S La O O La S La O O La S La O O La S La O O La S La O O La S La O O La S La O O La S La O O La S La O O La S La O O La S La O O La S La O O La S La O O La S La O O La S La O O La S La O O La S La O O La S La O O La S La O O La S La O O La S La O O La S La O O La S La O O La S La O O La S La O O La S La O O La S La O O La S La O O La S La O", "substrate_atoms": 108, "positions_from_the_learned_potential_A": [[5.02, 15.74, 6.75], [4.81, 12.39, 6.99], [1.91, 14.22, 7.0], [1.94, 10.34, 7.41], [4.95, 8.81, 7.47], [1.49, 6.89, 7.42], [3.81, 14.36, 7.33], [1.53, 8.69, 8.45], [4.11, 10.92, 8.46], [1.37, 6.15, 9.61], [6.11, 8.8, 9.1], [4.07, 14.11, 9.55], [3.35, 4.99, 10.19], [5.97, 7.07, 10.21], [2.46, 8.29, 10.2], [5.83, 10.48, 10.14], [6.04, 14.18, 10.12], [2.82, 1.65, 10.15], [3.13, 12.36, 10.09], [0.27, 4.04, 9.98], [0.05, 20.79, 10.29], [3.13, 19.42, 10.42], [6.52, 17.45, 10.44], [3.19, 15.63, 10.56], [2.09, 3.45, 10.65], [6.37, 19.18, 11.45], [1.94, 21.04, 11.8], [5.27, 15.76, 11.72], [4.25, 19.19, 12.09], [2.03, 3.41, 12.87], [0.65, 15.52, 13.05], [4.09, 17.45, 13.09], [0.74, 19.42, 13.15], [3.87, 20.79, 13.26], [3.99, 3.62, 13.31], [0.57, 12.19, 13.32], [1.15, 1.65, 13.37], [4.45, 14.15, 13.39], [4.57, 10.26, 13.44], [0.98, 8.89, 13.55], [4.35, 6.92, 13.61], [1.07, 4.99, 13.64], [6.41, 13.94, 13.82], [4.2, 8.67, 14.61], [6.5, 10.53, 14.92], [3.14, 5.26, 14.92], [2.08, 8.67, 15.22], [6.59, 13.94, 16.01], [5.21, 4.99, 16.19], [1.93, 6.92, 16.23], [5.3, 8.89, 16.29], [1.7, 10.26, 16.4], [1.83, 14.15, 16.45], [5.13, 1.65, 16.46], [5.71, 12.19, 16.52], [2.28, 3.62, 16.53], [2.41, 20.79, 16.58], [5.53, 19.42, 16.69], [2.18, 17.45, 16.75], [5.63, 15.52, 16.78], [4.24, 3.41, 16.96], [2.03, 19.21, 17.75], [4.33, 21.06, 18.06], [0.97, 15.79, 18.06], [6.64, 19.21, 18.37], [4.42, 3.41, 19.16], [3.04, 15.52, 19.34], [6.48, 17.45, 19.37], [3.13, 19.42, 19.43], [6.26, 20.79, 19.54], [6.38, 3.62, 19.59], [2.96, 12.19, 19.6], [3.54, 1.65, 19.66], [0.12, 14.15, 19.67], [0.24, 10.26, 19.72], [3.37, 8.89, 19.83], [0.02, 6.92, 19.89], [3.46, 4.99, 19.93], [2.08, 13.94, 20.11], [6.58, 8.68, 20.9], [2.17, 10.51, 21.18], [5.54, 5.28, 21.18], [4.46, 8.66, 21.52], [2.05, 13.95, 22.33], [0.93, 5.15, 22.4], [4.32, 6.91, 22.53], [0.97, 8.88, 22.57], [4.06, 10.25, 22.71], [3.9, 14.53, 22.96], [1.14, 1.91, 23.17], [1.32, 12.17, 22.86], [4.83, 3.6, 22.83], [5.15, 21.04, 22.99], [1.7, 18.82, 22.85], [4.99, 17.62, 22.85], [0.81, 15.5, 22.82], [0.05, 3.64, 23.36], [4.8, 19.32, 23.96], [0.05, 0.47, 24.69], [2.82, 16.62, 23.31], [2.66, 19.14, 24.58], [0.15, 4.07, 25.54], [2.69, 17.31, 25.55], [5.84, 19.47, 25.7], [2.23, 20.83, 25.63], [2.06, 4.22, 26.01], [5.98, 2.15, 26.05], [5.62, 5.55, 25.95], [1.07, 6.15, 47.01], [6.68, 8.26, 46.44], [5.56, 6.15, 44.47], [1.09, 6.16, 42.51], [0.03, 8.26, 41.88], [1.06, 6.16, 40.1], [6.71, 8.26, 39.47], [5.59, 6.16, 37.52], [1.1, 6.16, 35.57], [0.03, 8.26, 34.94], [1.06, 6.16, 33.16], [6.72, 8.26, 32.5], [5.61, 6.21, 30.59], [1.08, 6.14, 28.45], [0.02, 8.36, 28.04], [1.07, 10.36, 47.01], [6.68, 12.47, 46.44], [5.56, 10.37, 44.47], [1.09, 10.37, 42.51], [0.03, 12.48, 41.88], [1.06, 10.37, 40.1], [6.71, 12.48, 39.47], [5.59, 10.37, 37.52], [1.1, 10.37, 35.57], [0.03, 12.48, 34.94], [1.06, 10.37, 33.16], [6.71, 12.48, 32.51], [5.6, 10.4, 30.59], [1.11, 10.37, 28.58], [6.71, 12.5, 28.01], [4.44, 8.25, 47.01], [3.32, 10.36, 46.44], [2.2, 8.26, 44.47], [4.45, 8.26, 42.51], [3.39, 10.37, 41.88], [4.42, 8.26, 40.1], [3.35, 10.37, 39.47], [2.23, 8.26, 37.52], [4.46, 8.27, 35.57], [3.39, 10.37, 34.94], [4.42, 8.26, 33.16], [3.35, 10.36, 32.5], [2.24, 8.31, 30.6], [4.48, 8.28, 28.59], [3.36, 10.41, 28.01], [1.07, 14.57, 47.01], [6.68, 16.68, 46.44], [5.56, 14.58, 44.47], [1.09, 14.58, 42.51], [0.03, 16.69, 41.88], [1.06, 14.58, 40.1], [6.71, 16.69, 39.47], [5.59, 14.58, 37.52], [1.1, 14.58, 35.57], [0.03, 16.69, 34.94], [1.06, 14.58, 33.16], [6.72, 16.7, 32.5], [5.6, 14.58, 30.58], [1.11, 14.59, 28.58], [6.71, 16.63, 28.05], [4.44, 12.47, 47.01], [3.32, 14.58, 46.44], [2.2, 12.47, 44.47], [4.45, 12.48, 42.51], [3.39, 14.58, 41.88], [4.42, 12.48, 40.1], [3.35, 14.58, 39.47], [2.23, 12.48, 37.52], [4.46, 12.48, 35.57], [3.39, 14.58, 34.94], [4.42, 12.48, 33.16], [3.35, 14.59, 32.51], [2.24, 12.49, 30.59], [4.47, 12.49, 28.57], [3.35, 14.58, 28.01], [1.07, 18.79, 47.01], [6.68, 20.9, 46.44], [5.56, 18.79, 44.47], [1.09, 18.79, 42.51], [0.03, 20.9, 41.88], [1.06, 18.79, 40.1], [6.71, 20.9, 39.47], [5.59, 18.79, 37.52], [1.1, 18.8, 35.57], [0.03, 20.9, 34.94], [1.06, 18.79, 33.16], [6.72, 20.9, 32.5], [5.63, 18.75, 30.6], [1.12, 18.8, 28.58], [0.04, 20.84, 28.19], [4.44, 16.68, 47.01], [3.32, 18.79, 46.44], [2.2, 16.69, 44.47], [4.45, 16.69, 42.51], [3.39, 18.8, 41.88], [4.42, 16.69, 40.1], [3.35, 18.79, 39.47], [2.23, 16.69, 37.52], [4.46, 16.69, 35.57], [3.39, 18.8, 34.94], [4.42, 16.69, 33.16], [3.36, 18.8, 32.5], [2.24, 16.66, 30.58], [4.48, 16.7, 28.56], [3.38, 18.79, 28.19], [1.07, 1.94, 47.01], [6.68, 4.04, 46.44], [5.56, 1.94, 44.47], [1.09, 1.94, 42.51], [0.03, 4.05, 41.88], [1.06, 1.94, 40.1], [6.71, 4.05, 39.47], [5.59, 1.94, 37.52], [1.1, 1.95, 35.57], [0.03, 4.05, 34.94], [1.06, 1.94, 33.16], [6.72, 4.05, 32.48], [5.61, 1.9, 30.64], [1.14, 1.95, 28.63], [6.69, 3.98, 28.42], [4.44, 20.89, 47.01], [3.32, 1.94, 46.44], [2.2, 20.9, 44.47], [4.45, 20.9, 42.51], [3.39, 1.95, 41.88], [4.42, 20.9, 40.1], [3.35, 1.94, 39.47], [2.23, 20.9, 37.52], [4.46, 20.9, 35.57], [3.39, 1.95, 34.94], [4.42, 20.9, 33.16], [3.36, 1.94, 32.5], [2.26, 20.88, 30.62], [4.48, 20.91, 28.58], [3.39, 1.88, 28.17], [4.44, 4.04, 47.01], [3.32, 6.15, 46.44], [2.2, 4.05, 44.47], [4.45, 4.05, 42.51], [3.39, 6.16, 41.88], [4.42, 4.05, 40.1], [3.35, 6.16, 39.47], [2.23, 4.05, 37.52], [4.46, 4.05, 35.57], [3.39, 6.16, 34.94], [4.42, 4.05, 33.16], [3.36, 6.15, 32.49], [2.29, 4.06, 30.61], [4.46, 4.06, 28.53], [3.33, 6.32, 28.14]], "relaxed_positions_A": [[5.02, 15.74, 6.75], [4.81, 12.39, 6.99], [1.91, 14.22, 7.0], [1.94, 10.34, 7.41], [4.95, 8.81, 7.47], [1.49, 6.89, 7.42], [3.81, 14.36, 7.33], [1.53, 8.69, 8.45], [4.11, 10.92, 8.46], [1.37, 6.15, 9.61], [6.11, 8.8, 9.1], [4.07, 14.11, 9.55], [3.35, 4.99, 10.19], [5.97, 7.07, 10.21], [2.46, 8.29, 10.2], [5.83, 10.48, 10.14], [6.04, 14.18, 10.12], [2.82, 1.65, 10.15], [3.13, 12.36, 10.09], [0.27, 4.04, 9.98], [0.05, 20.79, 10.29], [3.13, 19.42, 10.42], [6.52, 17.45, 10.44], [3.19, 15.63, 10.56], [2.09, 3.45, 10.65], [6.37, 19.18, 11.45], [1.94, 21.04, 11.8], [5.27, 15.76, 11.72], [4.25, 19.19, 12.09], [2.03, 3.41, 12.87], [0.65, 15.52, 13.05], [4.09, 17.45, 13.09], [0.74, 19.42, 13.15], [3.87, 20.79, 13.26], [3.99, 3.62, 13.31], [0.57, 12.19, 13.32], [1.15, 1.65, 13.37], [4.45, 14.15, 13.39], [4.57, 10.26, 13.44], [0.98, 8.89, 13.55], [4.35, 6.92, 13.61], [1.07, 4.99, 13.64], [6.41, 13.94, 13.82], [4.2, 8.67, 14.61], [6.5, 10.53, 14.92], [3.14, 5.26, 14.92], [2.08, 8.67, 15.22], [6.59, 13.94, 16.01], [5.21, 4.99, 16.19], [1.93, 6.92, 16.23], [5.3, 8.89, 16.29], [1.7, 10.26, 16.4], [1.83, 14.15, 16.45], [5.13, 1.65, 16.46], [5.71, 12.19, 16.52], [2.28, 3.62, 16.53], [2.41, 20.79, 16.58], [5.53, 19.42, 16.69], [2.18, 17.45, 16.75], [5.63, 15.52, 16.78], [4.24, 3.41, 16.96], [2.03, 19.21, 17.75], [4.33, 21.06, 18.06], [0.97, 15.79, 18.06], [6.64, 19.21, 18.37], [4.42, 3.41, 19.16], [3.04, 15.52, 19.34], [6.48, 17.45, 19.37], [3.13, 19.42, 19.43], [6.26, 20.79, 19.54], [6.38, 3.62, 19.59], [2.96, 12.19, 19.6], [3.54, 1.65, 19.66], [0.12, 14.15, 19.67], [0.24, 10.26, 19.72], [3.37, 8.89, 19.83], [0.02, 6.92, 19.89], [3.46, 4.99, 19.93], [2.08, 13.94, 20.11], [6.58, 8.66, 20.89], [2.17, 10.49, 21.18], [5.56, 5.19, 21.27], [4.47, 8.63, 21.53], [2.1, 13.97, 22.33], [0.97, 4.98, 22.37], [4.33, 6.89, 22.54], [0.97, 8.9, 22.57], [4.05, 10.23, 22.7], [3.96, 14.55, 22.92], [1.13, 1.83, 23.68], [1.37, 12.18, 22.86], [4.86, 3.56, 22.86], [5.44, 21.03, 23.31], [1.79, 18.82, 22.88], [5.03, 17.62, 22.77], [0.87, 15.52, 22.81], [0.08, 3.56, 23.51], [4.93, 19.26, 24.01], [0.01, 0.34, 25.59], [2.87, 16.68, 23.31], [2.79, 19.14, 24.61], [0.02, 4.19, 25.62], [2.75, 17.26, 25.55], [5.91, 19.08, 25.78], [2.46, 20.82, 25.65], [1.94, 4.27, 26.12], [5.61, 2.45, 26.13], [5.59, 5.77, 25.88], [1.01, 6.23, 46.93], [6.62, 8.34, 46.37], [5.5, 6.23, 44.4], [1.03, 6.24, 42.44], [-0.03, 8.34, 41.8], [1.0, 6.24, 40.03], [6.65, 8.34, 39.39], [5.53, 6.24, 37.44], [1.04, 6.24, 35.5], [-0.03, 8.34, 34.86], [1.0, 6.24, 33.09], [6.66, 8.35, 32.44], [5.55, 6.31, 30.54], [1.05, 6.35, 28.47], [0.0, 8.47, 28.01], [1.01, 10.44, 46.93], [6.62, 12.55, 46.37], [5.5, 10.45, 44.4], [1.03, 10.45, 42.44], [-0.03, 12.56, 41.8], [1.0, 10.45, 40.03], [6.65, 12.55, 39.39], [5.53, 10.45, 37.44], [1.04, 10.45, 35.5], [-0.03, 12.56, 34.86], [1.0, 10.45, 33.09], [6.66, 12.54, 32.45], [5.56, 10.49, 30.52], [1.1, 10.46, 28.56], [6.71, 12.56, 27.98], [4.38, 8.33, 46.93], [3.26, 10.44, 46.37], [2.14, 8.34, 44.4], [4.39, 8.34, 42.44], [3.33, 10.45, 41.8], [4.37, 8.34, 40.03], [3.29, 10.45, 39.39], [2.17, 8.34, 37.44], [4.4, 8.34, 35.5], [3.33, 10.45, 34.86], [4.37, 8.34, 33.09], [3.3, 10.44, 32.45], [2.19, 8.39, 30.53], [4.45, 8.4, 28.57], [3.36, 10.5, 27.98], [1.01, 14.65, 46.93], [6.62, 16.76, 46.37], [5.5, 14.66, 44.4], [1.03, 14.66, 42.44], [-0.03, 16.77, 41.8], [1.0, 14.66, 40.03], [6.65, 16.77, 39.39], [5.53, 14.66, 37.44], [1.04, 14.66, 35.5], [-0.03, 16.77, 34.86], [1.0, 14.66, 33.09], [6.66, 16.75, 32.46], [5.56, 14.65, 30.51], [1.1, 14.57, 28.56], [6.75, 16.65, 28.02], [4.38, 12.55, 46.93], [3.26, 14.66, 46.37], [2.14, 12.55, 44.4], [4.39, 12.55, 42.44], [3.33, 14.66, 41.8], [4.37, 12.55, 40.03], [3.29, 14.66, 39.39], [2.17, 12.55, 37.44], [4.4, 12.56, 35.5], [3.33, 14.66, 34.86], [4.37, 12.55, 33.09], [3.31, 14.64, 32.46], [2.21, 12.56, 30.52], [4.46, 12.53, 28.54], [3.37, 14.65, 27.96], [1.01, 18.87, 46.93], [6.62, 20.97, 46.37], [5.5, 18.87, 44.4], [1.03, 18.87, 42.44], [-0.03, 20.98, 41.8], [1.0, 18.87, 40.03], [6.65, 20.98, 39.39], [5.53, 18.87, 37.44], [1.04, 18.88, 35.5], [-0.03, 20.98, 34.86], [1.0, 18.87, 33.09], [6.65, 20.98, 32.45], [5.57, 18.88, 30.45], [1.12, 18.63, 28.58], [0.06, 21.18, 27.34], [4.38, 16.76, 46.93], [3.26, 18.87, 46.37], [2.14, 16.76, 44.4], [4.39, 16.77, 42.44], [3.33, 18.88, 41.8], [4.37, 16.77, 40.03], [3.29, 18.87, 39.39], [2.17, 16.77, 37.44], [4.4, 16.77, 35.5], [3.33, 18.88, 34.86], [4.37, 16.77, 33.09], [3.3, 18.87, 32.45], [2.21, 16.73, 30.51], [4.47, 16.68, 28.54], [3.3, 18.78, 28.12], [1.01, 2.01, 46.93], [6.62, 4.12, 46.37], [5.5, 2.02, 44.4], [1.03, 2.02, 42.44], [-0.03, 4.13, 41.8], [1.0, 2.02, 40.03], [6.65, 4.13, 39.39], [5.53, 2.02, 37.44], [1.04, 2.02, 35.5], [-0.03, 4.13, 34.86], [1.0, 2.02, 33.09], [6.65, 4.15, 32.44], [5.52, 1.91, 30.47], [1.04, 2.28, 28.6], [6.61, 4.25, 28.44], [4.38, 20.97, 46.93], [3.26, 2.02, 46.37], [2.14, 20.98, 44.4], [4.39, 20.98, 42.44], [3.33, 2.02, 41.8], [4.37, 20.98, 40.03], [3.29, 2.02, 39.39], [2.17, 20.98, 37.44], [4.4, 20.98, 35.5], [3.33, 2.02, 34.86], [4.37, 20.98, 33.09], [3.3, 2.04, 32.45], [2.09, 20.93, 30.44], [4.23, 21.0, 28.57], [3.22, 1.87, 28.11], [4.38, 4.12, 46.93], [3.26, 6.23, 46.37], [2.14, 4.13, 44.4], [4.39, 4.13, 42.44], [3.33, 6.24, 41.8], [4.37, 4.13, 40.03], [3.29, 6.24, 39.39], [2.17, 4.13, 37.44], [4.4, 4.13, 35.5], [3.33, 6.24, 34.86], [4.37, 4.13, 33.09], [3.3, 6.26, 32.44], [2.24, 4.15, 30.54], [4.38, 4.27, 28.49], [3.33, 6.4, 28.13]], "largest_force_eV_per_A": 0.025}, "notes_on_the_results": {"warnings": ["Alone, the slab of TiP₂S₆ has states deep in its gap, as a face that isn't fully reconstructed does. Its bare levels, the dipole and the work may therefore be far from a real surface's, and so may the line-up where the crystals hardly bond.", "The joined cell has rearranged, moving an atom of Ti in TiP₂S₆ by 1.4 Å, and another search could end elsewhere.", "Alone, the slab of TiP₂S₆ has rearranged, moving an atom of Ti by 1.5 Å, much as in the joined cell. Its bare levels are that slab's, and the work is measured against it."]}, "run_times": ["structure search with the learned potential PET-MAD and D3 (258 atoms): 503 s on 16 vCPUs (AMD EPYC).", "r²SCAN+rVV10 potentials and edges of a bulk crystal in our DFT code, 2 runs (5 to 18 atoms): 5 to 48 s each on 16 vCPUs (AMD EPYC, Intel Xeon).", "HSE06 band edges of a bulk crystal in our DFT code, 2 runs (5 to 18 atoms): 8 to 22 s each on 16 vCPUs (AMD EPYC).", "r²SCAN+rVV10 relaxation of a slab in our DFT code (258 atoms): 2,745 s on 60 vCPUs (Intel Xeon).", "r²SCAN+rVV10 single point of a slab in our DFT code (258 atoms): 504 s on 60 vCPUs (Intel Xeon).", "r²SCAN+rVV10 relaxation of a slab in our DFT code, 2 runs (108 to 150 atoms): 256 to 421 s each on 16 vCPUs (Intel Xeon).", "r²SCAN+rVV10 single point of a slab in our DFT code, 2 runs (108 to 150 atoms): 182 to 698 s each on 16 vCPUs (Intel Xeon)."]}